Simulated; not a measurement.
{"title": "Diffusion of Ge through NbO-type WN, as an interstitial", "series": ["Ge in conducting nitrides, between the sites", "Guests in NbO-type WN, between the sites"], "method": "Plane-wave PAW DFT in our DFT code, in a neutral periodic cell of the ideal crystal, of fixed size, at 0 K, with no zero-point energy or spin–orbit coupling. The learned potentials PET-MAD-S 1.6 and PET-OMat-S 1.0 proposed starting structures, and give none of the values. r²SCAN relaxed them with quicker settings: a 2×2×2 k-mesh, a smearing of 0.2 eV, coarser grids, larger cores for a host's late metals, and plane waves that fade out around 390 eV. r²SCAN's energies are single points at those structures, on a 6×6×6 mesh (interpolated from a coarser one) with that cutoff at 510 eV and a search for lower electronic and magnetic states, and are extrapolated from a smearing of 0.1 eV to none. PBEsol, RPBE and optB86b-vdW gave single points on the coarse mesh, with spin only where r²SCAN has moments and with those structures stretched to each one's own lattice, and take r²SCAN's correction for the mesh.", "search": "As the barrier was high, each potential led a search of its own. In the one that is kept, the potential found 22 forms and tried 92 paths between them. Over both, r²SCAN made 42 relaxations, screened the saddles that could matter by single points, and made 10 climbing-image elastic bands, from bent starts. No saddle's vibrations were calculated. The search lets the guest push out a host atom that stays near, but adds no other defect to the ideal crystal. This is diffusion through the perfect lattice, while in a real film grain boundaries are often much faster.", "definitions": "The migration barrier is the highest saddle of the lowest path found on which the guest can travel without end, over the defect's lowest form. The highest saddle over the guest's own element is the solution energy plus the barrier. The guest comes from diamond-cubic Ge. A relaxation volume is by how much the defect would swell a free crystal, and directions are on the conventional cell's three axes.", "known_errors": "Interstitials' barriers in compounds haven't been checked against measurements. In tests, a final mesh 1.6 times as dense moved 9 barriers by 0.01 eV on average (0.4% of their size, and 0.03 eV at most), and 21 vacancies' formation energies by 0.03 eV on average (1.4% of their size, and 0.13 eV at most). Cells of twice the size moved 14 barriers by 0.09 eV on average (3.0% of their size, and 0.39 eV at most), and 12 vacancies' formation energies by 0.07 eV on average (2.3% of their size, and 0.29 eV at most). VASP in our DFT code's place moved 7 barriers by 0.01 eV on average (0.3% of their size, and 0.02 eV at most), and 4 vacancies' formation energies by 0.01 eV on average (0.3% of their size, and 0.02 eV at most). The search can miss a lower path or form. Of 53 routes that a test searched again, twice as hard and with other potentials, 4 ended with a saddle or a resting form over 0.1 eV lower, and 2 with one that much higher, by up to 23% of the barrier. ", "host": {"name": "NbO-type WN", "structure": "NbO type, which is rock salt with ordered vacancies on a quarter of both sites", "space_group": "Pm-3m (221)", "r²SCAN lattice constants, Å": [4.101, 4.101, 4.101], "r²SCAN bulk modulus, GPa": 371, "supercell": "96 sites, at least 11.6 Å from their images", "formation energy, eV per atom": {"r²SCAN": -0.48, "PBEsol": -0.55, "RPBE": -0.24, "optB86b-vdW": -0.54}, "r²SCAN mean Bader charges, e": {"W": 1.51, "N": -1.51}, "r²SCAN chemical potentials, in eV from the pure elements'": {"W-rich": {"W": 0.0, "N": -0.96}, "N-rich": {"W": -0.96, "N": 0.0}}}, "values": {"migration barrier, eV": {"r²SCAN": 5.23, "PBEsol": 4.89, "RPBE": 4.61, "optB86b-vdW": 4.82}, "solution energy, eV": {"r²SCAN": 2.61, "PBEsol": 2.43, "RPBE": 2.85, "optB86b-vdW": 2.62}, "highest saddle over the guest's own element, eV": {"r²SCAN": 7.84, "PBEsol": 7.33, "RPBE": 7.46, "optB86b-vdW": 7.44}, "directions": "That barrier is for travel in all three dimensions.", "agreement": "r²SCAN, PBEsol, RPBE and optB86b-vdW put the migration barrier from 4.61 to 5.23 eV, a spread of 12% of r²SCAN's value."}, "rates": {"about": "Each is log₁₀ of a rate in s⁻¹, as ν exp(−E/kT) with that functional's energy. ν is 15 THz, the frequency in a sine-shaped well of the limiting hop's r²SCAN height, length and mass. That leaves out the entropy and the number of equivalent hops, which can add two or more decades, and an error of 0.1 eV is 0.75 decades at 400 °C.", "one interstitial's passages over the highest saddle": {"100 °C": {"r²SCAN": -57.4, "PBEsol": -52.9, "RPBE": -49.1, "optB86b-vdW": -51.9}, "400 °C": {"r²SCAN": -26.0, "PBEsol": -23.5, "RPBE": -21.3, "optB86b-vdW": -22.9}, "800 °C": {"r²SCAN": -11.4, "PBEsol": -9.8, "RPBE": -8.5, "optB86b-vdW": -9.5}}}, "the lowest form, in r²SCAN": {"form": "The guest lies off the sites, 2.05 Å from the nearest.", "guest's nearest atoms' distances, Å": {"N": [1.95, 1.95, 1.95, 1.95, 1.96, 1.96]}, "guest's Bader charge, e": 2.21, "guest's Bader volume, Å³": 6.1, "guest's moment, μB": 0.0, "relaxation volume, Å³": 11.0, "atoms around the guest (x y z from it, Å)": "N 0.00 -1.95 0.00; N 0.00 1.95 0.00; N -1.95 0.00 0.00; N 1.95 0.00 0.00; N 0.00 0.00 1.96; N 0.00 0.00 -1.96; W 0.00 2.13 2.13; W 2.13 0.00 -2.13; W 0.00 -2.13 -2.13; W -2.13 0.00 2.13; W -2.13 0.00 -2.13; W 0.00 -2.13 2.13; W 2.13 0.00 2.13; W 0.00 2.13 -2.13; W -2.14 2.14 0.00; W -2.14 -2.14 0.00; W 2.14 2.14 0.00; W 2.14 -2.14 0.00"}, "the highest saddle, in r²SCAN": {"on a hop in which": "an atom of N moves 2.91 Å", "that atom's nearest atoms' distances, Å": {"W": [1.83, 1.83, 2.05]}, "guest's nearest atoms' distances, Å": {"N": [2.0, 2.0, 2.03, 2.03, 2.45, 2.58]}, "guest's Bader charge, e": 1.29, "guest's Bader volume, Å³": 9.6, "guest's moment, μB": 0.0, "relaxation volume, Å³": 17.3, "atoms around the guest (x y z from it, Å)": "N 1.95 -0.48 -0.05; N -0.05 -0.47 1.95; N -0.05 -0.43 -1.98; N -1.99 -0.43 -0.04; N -0.06 -2.45 -0.06; N -1.22 1.93 -1.20; W -0.06 1.66 2.11; W 2.11 1.65 -0.05; W -2.39 1.60 0.16; W 0.15 1.62 -2.39; W 2.09 -0.45 2.08; W 2.08 -0.44 -2.20; W -2.20 -0.45 2.09; W -2.20 -0.46 -2.20; W -0.07 -2.55 2.02; W 2.02 -2.56 -0.06; W -0.05 -2.55 -2.13; W -2.13 -2.55 -0.05"}, "path": {"about": "Energies here are r²SCAN's with the quicker settings, over form A, which is the lowest with the final ones. These hops can be repeated without end, and each round advances the guest by 4.1 Å along [0 1 0] on average.", "forms": {"A": {"energy, eV": 0.0, "form": "The guest lies off the sites, 2.05 Å from the nearest."}, "B": {"energy, eV": 2.77, "form": "The guest lies off the sites, 1.5 Å from the nearest. Empty or shared site: N (1.5 Å from the guest). An atom of N (3.3 Å from the guest) lies off the sites, 2.2 Å from an atom of W."}}, "hops": [{"from": "A", "to": "B", "in which": "an atom of N moves 2.91 Å", "top, eV": 5.27}, {"from": "B", "to": "B", "in which": "the guest moves 3.0 Å", "top, eV": 4.47}, {"from": "B", "to": "A", "in which": "an atom of N moves 2.91 Å", "top, eV": 5.27}]}, "run_times": ["r²SCAN relaxation of the perfect supercell, in our DFT code (96 atoms): 46 s on 16 vCPUs (AMD EPYC).", "r²SCAN single points at the full cutoff, on the fine mesh with a search for lower electronic states, and on the coarse mesh, in our DFT code, 3 runs (96 to 97 atoms): 579 to 2,181 s each on 16 vCPUs (AMD EPYC, Intel Xeon).", "single points in PBEsol, RPBE, optB86b-vdW, in our DFT code, 2 runs (96 to 97 atoms): 85 to 225 s each on 8 vCPUs (AMD EPYC).", "relaxations of a reference crystal or molecule in each functional, in our DFT code, 8 runs (1 to 8 atoms): 8 to 21 s each on 8 vCPUs (AMD EPYC).", "a search for forms and paths with the learned potential PET-OMat-S 1.0, which only proposes structures, 2 runs (97 atoms): 709 to 1,056 s each on 8 vCPUs (Intel Xeon).", "a stretch of the search for the lowest path, which is many r²SCAN relaxations and elastic bands, in our DFT code, 3 runs (97 atoms): 801 to 2,723 s each on 16 vCPUs (AMD EPYC, Intel Xeon).", "a search for forms and paths with the learned potential PET-MAD-S 1.6, which only proposes structures (97 atoms): 1,836 s on 8 vCPUs (Intel Xeon)."]}